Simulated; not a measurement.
{"formula": "Ta2Se9", "space_group": "P-1", "property": "orbital make-up of the electronic states", "method": {"name": "r²SCAN+rVV10, with Löwdin's projections of the states", "program": "our DFT code", "known_error": "In our tests on 61 crystals, our DFT code and VASP agreed within 0.05 eV on a centre and 1 point on a share nine times in ten, but another choice of orbitals often changes a share by 10 to 60% of itself, and typically moves a centre by 0.1 eV, or by 0.3 for an early metal's d and 0.7 for a metal's p."}, "notes": ["Our DFT code projects the states on free atoms' orbitals, made orthogonal by Löwdin's method, and our own script averages over energy, so counts and shares are approximate.", "A shell's centre is the mean energy of the middle 80% of its filled states, over all its element's atoms, and its marks are the means around their 10% and 90% points. Its count includes its share of the bonds, so a formally empty shell has one too.", "Energies are from the valence-band top, and states are counted down to −17 eV. A shell may have gaps between its marks, so its centre is a mean and needn't be a level. Weight in a distant band can pull a mark far out, and the centre too.", "The shares of the highest filled and the lowest empty state are means over any states that are degenerate with them. Those within 0.3 eV can differ, since a flatter band nearby can outweigh that state.", "The rest of the states lies in shells that aren't named, such as most elements' outer s, or in no orbital, as between the atoms. Most metals' empty p shells aren't projected on, so their neighbours' counts and shares take in part of that weight.", "These states are calculated without spin–orbit coupling, which would split Se 4p and Ta 5d."], "caution": "The crystal's structure or ground state is in some doubt; see the notes after the results.", "structure": {"cell": {"a": 8.201, "b": 8.339, "c": 8.455, "alpha": 99.09, "beta": 94.89, "gamma": 92.14}, "sites": [["Ta", "2i", 0.0839, 0.1375, 0.1022], ["Ta", "2i", 0.4106, 0.4025, 0.3627], ["Se", "2i", 0.0527, 0.5947, 0.7784], ["Se", "2i", 0.0776, 0.84, 0.1738], ["Se", "2i", 0.1114, 0.2864, 0.4148], ["Se", "2i", 0.1658, 0.026, 0.8096], ["Se", "2i", 0.2297, 0.4266, 0.0888], ["Se", "2i", 0.3104, 0.6821, 0.5066], ["Se", "2i", 0.4028, 0.0957, 0.1912], ["Se", "2i", 0.4652, 0.3034, 0.6441], ["Se", "2i", 0.474, 0.6874, 0.9172]], "relaxed_in": "r²SCAN+rVV10", "starting_structure": "a guess, made by putting other elements into another crystal's structure, and relaxing or resizing it with learned potentials"}, "values": {"filled_shells": {"Ta 5d": {"electrons_per_atom": 4.0, "centre_eV": null, "lower_mark_eV": null, "upper_mark_eV": -0.2}, "Se 4p": {"electrons_per_atom": 4.2, "centre_eV": -3.65, "lower_mark_eV": -6.6, "upper_mark_eV": -1.5}}, "shares_within_0.3_eV_of_the_valence_band_top_percent": {"Ta 5d": 70, "Se 4p": 27, "the rest": 4}, "shares_within_0.3_eV_of_the_conduction_band_bottom_percent": {"Se 4p": 82, "Ta 5d": 10, "the rest": 8}, "shares_of_the_highest_filled_state_percent": {"Ta 5d": 71, "Se 4p": 26, "the rest": 3}, "shares_of_the_lowest_empty_state_percent": {"Se 4p": 82, "Ta 5d": 9, "the rest": 9}}, "ground_state": {"method": "r²SCAN+rVV10", "program": "our DFT code", "energy_above_hull_meV_per_atom": 31, "magnetic_order": "none"}, "notes_on_the_results": {"notes": ["Part of Ta 5d lies far down, among the s bands, which pull its lower mark down to −9.6 eV, and can pull its centre too, which comes out at −3.03 eV, so neither is given as a value.", "The remaining notes are on the crystal's structure and ground state.", "At its size, the gap in r²SCAN+rVV10 is typically 20 to 40% too narrow, by our tests, and can be under half the real one."]}, "run_times": {"this_property": ["Our DFT code, r²SCAN+rVV10 single point with density of states (22 atoms, 4×4×4 k-mesh, 7×7×7 k-mesh for the density of states): 1.9 min on 16 vCPUs (AMD EPYC)."]}}